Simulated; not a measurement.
{"formula": "Zr2Nb2Au", "space_group": "I4/mmm", "property": "Bader charges", "method": {"name": "r²SCAN, with Bader's analysis of the density", "program": "our DFT code", "known_error": "In our tests on over 100 crystals, our DFT code's and VASP's mean charges of an element differed by 0.01 e in the median, and by about 0.3 e at most, in perchlorates, where our DFT code's match a calculation with all the electrons."}, "notes": ["A Bader charge is not an oxidation state: in a salt it's usually smaller, and in an alloy it also counts how the atoms share the space.", "Our own script averages the atoms' charges, and gives any maximum of the density on a bond between two like atoms of a non-metal or metalloid to those atoms.", "Electrons between the atoms, as in an electride, count as an atom's unless the density has a maximum there.", "The values leave out spin–orbit coupling."], "structure": {"cell": {"a": 3.408, "c": 16.866}, "sites": [["Zr", "4e", 0, 0, 0.3975], ["Nb", "4e", 0, 0, 0.2056], ["Au", "2a", 0, 0, 0]], "relaxed_in": "r²SCAN", "starting_structure": "a guess, made by putting other elements into another crystal's structure, and relaxing or resizing it with learned potentials"}, "values": {"mean_charges_e": {"Zr": 1.13, "Nb": -0.33, "Au": -1.61}, "mean_basin_volumes_Å3": {"Zr": 16.0, "Nb": 20.2, "Au": 25.6}}, "ground_state": {"method": "r²SCAN", "program": "our DFT code", "energy_above_hull_meV_per_atom": 2, "magnetic_order": "none"}, "run_times": {"this_property": ["Our DFT code, r²SCAN single point with Bader charges (5 atoms, 1,125 k-points): 15 s on 4 vCPUs (AMD EPYC)."]}}